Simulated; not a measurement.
{"formula": "RaMgGe", "space_group": "P4/nmm", "property": "plasma frequency and Fermi velocity", "method": {"name": "r²SCAN", "program": "The DFT code and BoltzTraP2 26.3.1", "known_error": "In our tests on 28 metals, its plasma frequencies missed the measured ones by 13% in the median and were mostly too high, most of all in the magnets Fe and FeSn, at 1.7 and 2.6 times the measured."}, "notes": ["BoltzTraP2 interpolated the bands from 288 irreducible k-points. The sums over the Fermi surface are at 300 K, without spin–orbit coupling. The plasma frequency is Drude's, unscreened. All electrons are taken to have one mean free path λ, which isn't calculated. Correlations that make electrons heavier are left out.", "The remaining notes are on the crystal's structure and ground state.", "Nearly all the compounds of Ra from which the hull is built are copies of like elements' compounds, so a missing competing phase is likelier than usual."], "caution": "Some of these results are doubtful; see the notes after them.", "values": {"plasma_frequency_eV": 1.11, "rms_fermi_velocity_1e5_m_per_s": 4.33, "resistivity_times_mean_free_path_1e-16_ohm_m2": 184, "lowest_plasma_frequency_eV": 0.72, "highest_plasma_frequency_eV": 1.27, "resistivity_times_mean_free_path_along_best_axis_1e-16_ohm_m2": 153, "resistivity_times_mean_free_path_along_worst_axis_1e-16_ohm_m2": 306}, "structure": {"origin_choice": 2, "cell": {"a": 4.734, "c": 8.166}, "sites": [["Ra", "2c", 0.25, 0.25, 0.3374], ["Mg", "2a", 0.75, 0.25, 0], ["Ge", "2c", 0.25, 0.25, 0.8036]], "relaxed_in": "r²SCAN", "starting_structure": "a guess, made by putting other elements into another crystal's structure, with its cell estimated from like compounds, by learned potentials and a fit to DFT's volumes"}, "ground_state": {"method": "r²SCAN", "program": "dft", "energy_above_hull_meV_per_atom": 0, "magnetic_order": "none"}, "notes_on_the_results": {"notes": ["The plasma frequency is 1.27 eV in the ab plane and 0.72 along c, with a root mean square of 1.11. On their own k-mesh, these sums have 0.077 states per eV and atom at the Fermi level.", "The resistivity times λ is 153 × 10⁻¹⁶ Ω m² in the ab plane and 306 along c, with a harmonic mean of 184.", "In this method it has few carriers, whose number rests on a slight overlap of the bands, so these figures are only rough."]}, "run_times": {"this_property": ["r²SCAN single point with band energies, 2 runs (6 atoms, 294 k-points): 33 s (bands at 50 k-points) and 36 s (bands at 126 k-points) on 4 vCPUs (Intel Xeon).", "r²SCAN single point with band energies, 3 runs (6 atoms, 294 k-points): from 18 s (bands at 320 k-points) to 28 s (bands at 288 k-points) on 16 vCPUs (Intel Xeon), summing to 65 s.", "BoltzTraP2, band interpolation and Boltzmann transport, 3 runs (6 atoms): from 2 s (3 bands, 50 irreducible k-points) to 3 s (4 bands, 288 irreducible k-points) on 4 vCPUs (AMD EPYC), summing to 7 s.", "Together these used 22 vCPU-minutes."]}}